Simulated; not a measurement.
{"formula": "Ti4GeBi2", "space_group": "I4/mcm", "property": "orbital make-up of the electronic states", "method": {"name": "r²SCAN, with Löwdin's projections of the states", "program": "our DFT code", "known_error": "In our tests on 61 crystals, our DFT code and VASP agreed within 0.05 eV on a centre and 1 point on a share nine times in ten, but another choice of orbitals often changes a share by 10 to 60% of itself, and typically moves a centre by 0.1 eV, or by 0.3 for an early metal's d and 0.7 for a metal's p."}, "notes": ["Our DFT code projects the states on free atoms' orbitals, made orthogonal by Löwdin's method, and our own script averages over energy, so counts and shares are approximate.", "A shell's centre is the mean energy of the middle 80% of its filled states, over all its element's atoms, and its marks are the means around their 10% and 90% points. Its count includes its share of the bonds, so a formally empty shell has one too.", "Energies are from the Fermi level, and states are counted down to −17 eV. A shell may have gaps between its marks, so its centre is a mean and needn't be a level. Weight in a distant band can pull a mark far out, and the centre too.", "Densities of states are of both spins, and are converged to about 5%, except beside narrow peaks and in dips. Those at the Fermi level are averaged over about 0.1 eV, so beside a steep edge they take in its tail.", "The rest of the states lies in shells that aren't named, such as most elements' outer s, or in no orbital, as between the atoms. Most metals' empty p shells aren't projected on, so their neighbours' counts and shares take in part of that weight.", "These states are calculated without spin–orbit coupling, which would split Bi 6p.", "The remaining notes are on the crystal's structure and ground state.", "r²SCAN can give a metal moments that are too large, or that the real one lacks, and can choose the wrong order."], "caution": "The crystal's structure or ground state is in some doubt; see the notes after the results.", "values": {"filled_shells": {"Ti 3d": {"electrons_per_atom": 3.0, "centre_eV": -1.44, "lower_mark_eV": -4.3, "upper_mark_eV": -0.2}, "Ge 4s": {"electrons_per_atom": 1.3, "centre_eV": -9.6, "lower_mark_eV": -11.7, "upper_mark_eV": -4.8}, "Ge 4p": {"electrons_per_atom": 3.1, "centre_eV": -3.78, "lower_mark_eV": null, "upper_mark_eV": -2.0}, "Bi 6s": {"electrons_per_atom": 1.7, "centre_eV": -11.31, "lower_mark_eV": -12.0, "upper_mark_eV": -8.6}, "Bi 6p": {"electrons_per_atom": 3.7, "centre_eV": -3.01, "lower_mark_eV": -4.9, "upper_mark_eV": -1.2}}, "states_at_the_fermi_level_per_eV_per_atom": 0.89, "mean_states_per_eV_per_atom_in_ranges_from_the_fermi_level": {"−1.5 to 0 eV": 0.83, "−0.3 to 0 eV": 0.83, "0 to 0.3 eV": 0.67, "0 to 1.5 eV": 0.81}, "shares_at_the_fermi_level_percent": {"Ti 3d": 87, "Bi 6p": 6, "Ge 4p": 1, "the rest": 6}, "states_at_the_fermi_level_per_eV_per_atom_of_its_element": {"Ti 3d": 1.35, "Ge 4s": 0.007, "Ge 4p": 0.054, "Bi 6s": 0.008, "Bi 6p": 0.19}}, "structure": {"cell": {"a": 10.535, "c": 5.017}, "sites": [["Ti", "16k", 0.0852, 0.2031, 0], ["Ge", "4a", 0, 0, 0.25], ["Bi", "8h", 0.1406, 0.6406, 0]], "relaxed_in": "r²SCAN", "starting_structure": "a guess, made by putting other elements into another crystal's structure, and relaxing or resizing it with learned potentials"}, "ground_state": {"method": "r²SCAN", "program": "our DFT code", "energy_above_hull_meV_per_atom": 16, "magnetic_order": "antiferromagnetic", "kind_of_order_is_decided_in_this_method": false}, "notes_on_the_results": {"notes": ["Part of Ge 4p lies far down, among the s bands, which pull its lower mark down to −7.7 eV, so that isn't given as a value.", "Within 1.5 eV of the Fermi level the density of states, per eV and atom and averaged over about 0.1 eV, is highest (1.66) at −0.65 eV. It stays above half of that from −0.83 to −0.38 eV. Within 1.5 eV of the Fermi level it is lowest (0.47) at −1.30 eV.", "The remaining notes are on the crystal's structure and ground state.", "The magnetic order is undecided, since the lowest states are too close to rank with confidence."]}, "run_times": {"this_property": ["Our DFT code, r²SCAN single point with density of states (28 atoms, 112 k-points, 637-point k-mesh for the density of states, spin-polarised): 1.9 min on 16 vCPUs (AMD EPYC)."]}}